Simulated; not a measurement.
{"material": "Pm-3n Nb₃Te(100) on Pnma Sb₂Se₃(100)", "family": "metals on semiconductors and insulators", "design": {"substrate": "Sb2Se3", "film": "Nb3Te", "fit": 1}, "method": "One abrupt interface between two stoichiometric slabs in vacuum, at 0 K, with the film strained to the substrate. Indices are on the axes of each space group's standard setting. Each crystal was relaxed beforehand in r²SCAN+rVV10 in VASP. The learned potential PET-MAD ranked its faces and endings, and with D3 chose the arrangement, and but for magnetic metals and some other magnets set the film's thinning and inner displacements and each slab's far face, which DFT holds as they are. r²SCAN+rVV10 in our DFT code (PAW, 480 eV, dipole correction) relaxed up to 6 Å on each side of the interface, and the same atoms of each slab alone, for up to three pairs of endings. The values are those of the pair with the highest work of separation less the cost of its two cuts, which is the potential's less what the bare slabs gain in DFT. Band edges are those of the unstrained bulk crystals in HSE06, plus any spin–orbit shift from r²SCAN in VASP, lined up by the atoms' potentials in each slab's middle, and followed to the interface along any field there.", "check_against_measurements": {"summary": "The barriers were compared with published measurements on 249 pairs, whatever face was measured and with a pair's two barriers related by its measured gap, and were 0.45 eV off for electrons and 0.53 for holes (root mean square), with the largest misses on wide gaps. Their differences between two substrates under one metal beat predicting none, though for electrons only narrowly without the gaps of over 5 eV, but those between two metals on one substrate didn't: they were 0.44 eV off against 0.38, though 70% of those measured at 0.2 eV or more had the right sign. The works were compared with those of 62 pairs, mostly from liquid drops on ceramics or glass and then raised by 28% (the median by which the solid metals' calculated surface energies exceed their liquids' measured surface tensions), and were 0.76 J/m² too high on average, most of all on nitrides, SiC and diamond, and their differences were worse than predicting none (1.04 against 0.54 J/m²). The dipole is unchecked. Where two metals' barriers were calculated to differ by 0.65 eV or more, the measured difference was typically a third of that, so a ranking of metals is the calculation's, and may not hold in real contacts. The 25 electron barriers that were calculated at 0.6 eV or less, with 1.5 eV or more for holes, were 0.5 eV too low on average. About a fifth of the library was added after this comparison: most of its magnets, ordered alloys and semimetals, every crystal of over 24 atoms, and those with Pr, Nd or a noble gas. Eleven electron barriers with those metals, seven of them Cr's, were then 0.77 eV off, or 0.43 without Cr on BN, which was 2.2 eV too low. Three more were stopped unfinished.", "properties": {"electron barrier": {"bar": "missed, with an error in a change of substrate of 0.63 eV, against a bar of 0.40 and 1.31 for predicting no change", "least_change_taken_as_resolved": "0.65 eV"}, "hole barrier": {"bar": "missed, with an error in a change of substrate of 0.80 eV, against a bar of 0.40 and 1.71 for predicting no change", "least_change_taken_as_resolved": "0.8 eV"}}, "failed": {"a barrier's change between two metals on one substrate": "an error of 0.44 eV, against a bar of 0.40 and 0.38 for predicting no change", "work of separation": "an error in a change of 1.04 J/m², against a bar of 0.45 and 0.54 for predicting no change"}}, "known_limit": "Against measurements of liquid metals on crystals with a gap, this method's works of separation did worse than predicting no change. They are those of ideal, clean faces, and can be many times the measured ones, above all on diamond, SiC and nitrides.", "warnings": ["Nothing tests how far the two crystals would react in time, or whether this interface could be grown. Other faces, endings or oxygen contents can give very different values."], "caution": "Some of these results are doubtful; see the notes after them.", "substrate": {"formula": "Sb2Se3", "space_group": "Pnma", "lattice_lengths_A": [11.993, 3.991, 11.636], "face": "(100)", "cells_in_the_ending": 1, "outer_planes_before_relaxing": "Se, SbSe at 0.9 Å, SbSe at 2.0 Å, SbSe at 3.0 Å", "on_the_relaxed_bare_face": "each element's outermost atom lies at a depth of 0.0 Å for Se and 0.9 Å for Sb", "hse06_gap_eV": 1.34, "r2scan_rvv10_gap_without_spin_orbit_coupling_eV": 1.12, "spin_orbit_coupling_included": true, "bare_ionisation_energy_eV": 5.48, "bare_electron_affinity_eV": 4.14}, "film": {"formula": "Nb3Te", "space_group": "Pm-3n", "lattice_lengths_A": [5.254, 5.254, 5.254], "face": "(100)", "cells_in_the_ending": 1, "outer_planes_before_relaxing": "Nb, Nb₂Te at 1.3 Å, Nb at 2.6 Å", "on_the_relaxed_bare_face": "each element's outermost atom lies at a depth of 0.0 Å for Nb and 1.0 Å for Te", "note": "The lattice lengths are the unstrained crystal's, and the bare levels the strained film's.", "bare_work_function_eV": 3.79}, "fit": "5 cells of Nb₃Te(100) on 3 of Sb₂Se₃(100), with [02-1] along [001], in 139.3 Å² and 220 atoms; the film is strained by +1.9% and −0.9% in the plane and +0.0% along its normal", "values": {"electron_barrier_eV": 0.34, "hole_barrier_eV": 1.0, "work_of_separation_J_per_m2": 2.27, "shortest_distance_across_A": 2.54, "interface_dipole_eV": -0.68}, "standard_errors": {}, "definitions": {"electron_barrier_eV": "The substrate's conduction edge less the Fermi level.", "hole_barrier_eV": "The Fermi level less the substrate's valence edge.", "work_of_separation_J_per_m2": "The energy to part the interface into two relaxed slabs, with the film still strained.", "shortest_distance_across_A": "The shortest distance between an atom of the substrate and one of the film.", "interface_dipole_eV": "How far joining raises the film's levels against the substrate's, from where a common vacuum level puts them."}, "search": ["the learned potential PET-MAD, with D3's dispersion, relaxed 32 placings of 2 pairs of endings, and has a work of separation of 2.38 J/m² for this one", "Sb₂Se₃ ends, before relaxing and in one cell of its face, in Se, SbSe at 0.9 Å, SbSe at 2.0 Å, SbSe at 3.0 Å", "Nb₃Te ends, before relaxing and in one cell of its face, in Nb, Nb₂Te at 1.3 Å, Nb at 2.6 Å"], "other_endings": ["in the same DFT with Nb₃Te ending in Nb₂Te, Nb at 1.3 Å, Nb₂Te at 2.6 Å, which ranks 0.83 J/m² behind: electron barrier 0.82 eV, hole barrier 0.52 eV, dipole −1.07 eV and work of separation 1.39 J/m², with a bare work function of 3.88 eV for Nb₃Te and Nb–Se nearest across (its joined cell's furthest atom, of Sb, moved 2.69 Å; less sure, for a rearranged joined cell and the start of a reaction or of mixing)"], "bonding": "shortest distance across 2.54 Å (Nb–Se, the film's atom first); contacts within 1.17 times their covalent radii and 0.7 Å of both atoms' shortest: Nb–Se 14.4 per nm² at 2.54–2.82 Å, Nb–Sb 7.9 per nm² at 2.81–3.21 Å, Te–Sb 0.7 per nm² at 2.93 Å", "structure": {"cell_A": [[0.0, 11.636, 0.0], [-11.974, 0.0, 0.0], [0.0, 0.0, 50.4]], "symbols": "Se Sb Se Se Sb Sb Se Se Sb Se Se Sb Se Se Sb Sb Se Se Sb Se Se Sb Se Se Sb Sb Se Se Sb Se Se Sb Se Se Sb Sb Se Se Sb Se Se Sb Se Se Sb Sb Se Se Sb Se Se Sb Se Se Sb Sb Se Se Sb Se Se Sb Se Se Sb Sb Se Se Sb Se Se Sb Se Se Sb Sb Se Se Sb Se Se Sb Se Se Sb Sb Se Se Sb Se Se Sb Se Se Sb Sb Se Se Sb Se Se Sb Se Se Sb Sb Se Se Sb Se Se Sb Se Se Sb Sb Se Se Sb Se Nb Nb Te Nb Nb Nb Te Nb Nb Nb Te Nb Nb Nb Te Nb Nb Nb Te Nb Nb Nb Te Nb Nb Nb Te Nb Nb Nb Te Nb Nb Nb Te Nb Nb Nb Te Nb Nb Nb Te Nb Nb Nb Te Nb Nb Nb Te Nb Nb Nb Te Nb Nb Nb Te Nb Nb Nb Te Nb Nb Nb Te Nb Nb Nb Te Nb Nb Nb Te Nb Nb Nb Te Nb Nb Nb Te Nb Nb Nb Te Nb Nb Nb Te Nb Nb Nb Te Nb Nb Nb Te Nb", "substrate_atoms": 120, "positions_from_the_learned_potential_A": [[-6.99, 2.22, 6.86], [-5.0, 0.53, 7.73], [-5.0, 5.28, 7.68], [-6.99, 10.08, 8.86], [-6.99, 4.04, 8.92], [-4.99, 7.88, 9.84], [-4.99, 1.49, 10.11], [-6.99, 6.42, 10.94], [-6.99, 11.21, 11.19], [-4.99, 9.39, 12.01], [-6.99, 3.57, 12.96], [-4.99, 5.38, 13.74], [-4.99, 0.63, 13.96], [-6.99, 7.3, 14.85], [-6.99, 2.0, 15.13], [-4.99, 9.64, 15.85], [-4.99, 4.33, 16.13], [-6.99, 11.0, 17.02], [-6.99, 6.26, 17.23], [-4.99, 8.07, 18.01], [-6.99, 2.25, 18.96], [-4.99, 0.44, 19.74], [-4.99, 5.18, 19.95], [-6.99, 10.15, 20.84], [-6.99, 3.82, 21.12], [-4.99, 7.81, 21.84], [-4.99, 1.49, 22.12], [-6.99, 6.45, 23.01], [-6.99, 11.2, 23.22], [-4.99, 9.39, 24.0], [-4.97, 1.61, 25.63], [-4.67, 5.77, 26.13], [-6.01, 10.25, 27.94], [-7.16, 7.31, 26.99], [-6.58, 1.11, 27.55], [-4.22, 11.06, 29.66], [-4.93, 4.54, 28.5], [-8.0, 0.41, 30.74], [-7.34, 5.66, 28.87], [-5.89, 7.9, 30.68], [-3.0, 2.22, 6.86], [-1.01, 0.53, 7.73], [-1.0, 5.28, 7.68], [-2.99, 10.08, 8.86], [-3.0, 4.04, 8.92], [-1.0, 7.88, 9.84], [-1.0, 1.49, 10.11], [-3.0, 6.42, 10.94], [-3.0, 11.21, 11.19], [-1.0, 9.39, 12.01], [-2.99, 3.57, 12.96], [-1.0, 5.38, 13.74], [-1.0, 0.63, 13.96], [-2.99, 7.3, 14.85], [-2.99, 2.0, 15.13], [-1.0, 9.64, 15.85], [-1.0, 4.33, 16.13], [-2.99, 11.0, 17.02], [-2.99, 6.26, 17.23], [-1.0, 8.07, 18.01], [-2.99, 2.25, 18.96], [-1.0, 0.44, 19.74], [-1.0, 5.18, 19.95], [-2.99, 10.15, 20.84], [-2.99, 3.82, 21.12], [-1.0, 7.81, 21.84], [-1.0, 1.49, 22.12], [-2.99, 6.45, 23.01], [-2.99, 11.2, 23.22], [-1.0, 9.39, 24.0], [-2.61, 3.99, 25.62], [-1.15, 6.27, 25.59], [-1.02, 0.77, 26.01], [-2.97, 7.5, 27.03], [-2.91, 2.01, 27.52], [-0.4, 10.24, 27.42], [-0.79, 3.36, 28.8], [-3.33, 2.44, 30.76], [-3.3, 5.77, 30.52], [-0.93, 9.52, 30.76], [-10.98, 2.22, 6.86], [-8.99, 0.53, 7.73], [-8.99, 5.28, 7.68], [-10.98, 10.08, 8.86], [-10.98, 4.04, 8.92], [-8.99, 7.88, 9.84], [-8.98, 1.49, 10.11], [-10.98, 6.42, 10.94], [-10.98, 11.21, 11.19], [-8.98, 9.39, 12.01], [-10.98, 3.57, 12.96], [-8.98, 5.38, 13.74], [-8.98, 0.63, 13.96], [-10.98, 7.3, 14.85], [-10.98, 2.0, 15.13], [-8.98, 9.64, 15.85], [-8.98, 4.33, 16.13], [-10.98, 11.0, 17.02], [-10.98, 6.26, 17.23], [-8.98, 8.07, 18.01], [-10.98, 2.25, 18.96], [-8.98, 0.44, 19.74], [-8.98, 5.18, 19.95], [-10.98, 10.15, 20.84], [-10.98, 3.82, 21.12], [-8.98, 7.81, 21.84], [-8.98, 1.49, 22.12], [-10.98, 6.45, 23.01], [-10.98, 11.2, 23.22], [-8.98, 9.39, 24.0], [-11.07, 3.71, 24.84], [-9.4, 5.68, 25.64], [-8.67, 0.6, 25.96], [-11.17, 6.65, 27.31], [-10.87, 2.38, 27.05], [-9.42, 10.03, 27.39], [-8.42, 3.85, 27.35], [-10.82, 0.04, 29.04], [-10.51, 5.18, 30.49], [-9.37, 8.63, 29.96], [-0.29, 8.65, 43.16], [-11.0, 6.22, 43.16], [-9.23, 8.59, 43.54], [-10.43, 10.92, 42.17], [-10.42, 8.03, 40.79], [-8.03, 9.17, 40.79], [-0.85, 9.76, 40.66], [-10.43, 10.93, 39.49], [-0.24, 8.6, 38.14], [-11.04, 6.27, 38.14], [-9.23, 8.6, 38.14], [-10.43, 10.93, 36.82], [-10.43, 8.02, 35.58], [-8.03, 9.18, 35.58], [-0.86, 9.77, 35.56], [-10.45, 10.95, 34.16], [-0.2, 8.6, 33.08], [-11.0, 6.26, 33.03], [-9.23, 8.61, 33.06], [-10.37, 10.57, 31.37], [-7.47, 10.98, 43.16], [-6.21, 8.55, 43.16], [-4.44, 10.92, 43.54], [-5.64, 1.61, 42.17], [-5.64, 10.35, 40.79], [-3.25, 11.5, 40.79], [-8.03, 0.45, 40.66], [-5.64, 1.62, 39.49], [-7.43, 10.93, 38.14], [-6.25, 8.6, 38.14], [-4.44, 10.93, 38.14], [-5.63, 1.63, 36.82], [-5.63, 10.37, 35.55], [-3.24, 11.5, 35.53], [-8.04, 0.47, 35.56], [-5.65, 1.63, 34.15], [-7.43, 10.94, 33.05], [-6.28, 8.64, 33.08], [-4.43, 10.92, 32.93], [-5.63, 1.4, 31.51], [-9.87, 4.0, 43.16], [-8.6, 1.57, 43.16], [-6.83, 3.94, 43.54], [-8.03, 6.27, 42.17], [-8.03, 3.37, 40.79], [-5.64, 4.52, 40.79], [-10.43, 5.11, 40.66], [-8.03, 6.27, 39.49], [-9.82, 3.95, 38.14], [-8.64, 1.62, 38.14], [-6.83, 3.95, 38.14], [-8.03, 6.27, 36.81], [-8.02, 3.38, 35.47], [-5.65, 4.52, 35.45], [-10.42, 5.1, 35.55], [-8.02, 6.25, 34.14], [-9.84, 3.95, 32.96], [-8.64, 1.61, 32.99], [-6.86, 3.96, 32.69], [-8.18, 6.6, 31.39], [-5.08, 6.33, 43.16], [-3.81, 3.89, 43.16], [-2.04, 6.27, 43.54], [-3.24, 8.6, 42.17], [-3.24, 5.7, 40.79], [-0.85, 6.85, 40.79], [-5.64, 7.44, 40.66], [-3.24, 8.6, 39.49], [-5.03, 6.27, 38.14], [-3.85, 3.94, 38.14], [-2.04, 6.27, 38.14], [-3.25, 8.59, 36.82], [-3.25, 5.7, 35.51], [-0.84, 6.85, 35.6], [-5.64, 7.42, 35.54], [-3.25, 8.6, 34.14], [-5.03, 6.33, 32.86], [-3.83, 3.98, 32.89], [-1.89, 6.31, 33.03], [-3.39, 8.65, 31.42], [-2.68, 1.67, 43.16], [-1.42, 10.87, 43.16], [-11.62, 1.61, 43.54], [-0.85, 3.94, 42.17], [-0.85, 1.05, 40.79], [-10.43, 2.19, 40.79], [-3.24, 2.78, 40.66], [-0.85, 3.95, 39.49], [-2.64, 1.62, 38.14], [-1.46, 10.92, 38.14], [-11.62, 1.62, 38.14], [-0.85, 3.94, 36.8], [-0.83, 1.05, 35.5], [-10.44, 2.19, 35.49], [-3.25, 2.8, 35.53], [-0.83, 3.9, 34.14], [-2.6, 1.6, 33.05], [-1.45, 10.89, 32.98], [-11.62, 1.59, 32.72], [-1.08, 3.97, 31.36]], "relaxed_positions_A": [[-6.99, 2.22, 6.86], [-5.0, 0.53, 7.73], [-5.0, 5.28, 7.68], [-6.99, 10.08, 8.86], [-6.99, 4.04, 8.92], [-4.99, 7.88, 9.84], [-4.99, 1.49, 10.11], [-6.99, 6.42, 10.94], [-6.99, 11.21, 11.19], [-4.99, 9.39, 12.01], [-6.99, 3.57, 12.96], [-4.99, 5.38, 13.74], [-4.99, 0.63, 13.96], [-6.99, 7.3, 14.85], [-6.99, 2.0, 15.13], [-4.99, 9.64, 15.85], [-4.99, 4.33, 16.13], [-6.99, 11.0, 17.02], [-6.99, 6.26, 17.23], [-4.99, 8.07, 18.01], [-6.99, 2.25, 18.96], [-4.99, 0.44, 19.74], [-4.99, 5.18, 19.95], [-6.99, 10.15, 20.84], [-6.99, 3.82, 21.12], [-4.99, 7.81, 21.84], [-4.99, 1.49, 22.12], [-6.99, 6.45, 23.01], [-6.99, 11.2, 23.22], [-4.99, 9.39, 24.0], [-4.91, 1.47, 25.69], [-4.62, 5.55, 26.11], [-6.07, 10.21, 27.93], [-7.28, 7.28, 26.95], [-6.67, 1.06, 27.51], [-4.27, 11.08, 29.59], [-5.01, 4.49, 28.54], [-8.05, 0.39, 30.77], [-7.39, 5.65, 28.85], [-5.85, 7.87, 30.72], [-3.0, 2.22, 6.86], [-1.01, 0.53, 7.73], [-1.0, 5.28, 7.68], [-2.99, 10.08, 8.86], [-3.0, 4.04, 8.92], [-1.0, 7.88, 9.84], [-1.0, 1.49, 10.11], [-3.0, 6.42, 10.94], [-3.0, 11.21, 11.19], [-1.0, 9.39, 12.01], [-2.99, 3.57, 12.96], [-1.0, 5.38, 13.74], [-1.0, 0.63, 13.96], [-2.99, 7.3, 14.85], [-2.99, 2.0, 15.13], [-1.0, 9.64, 15.85], [-1.0, 4.33, 16.13], [-2.99, 11.0, 17.02], [-2.99, 6.26, 17.23], [-1.0, 8.07, 18.01], [-2.99, 2.25, 18.96], [-1.0, 0.44, 19.74], [-1.0, 5.18, 19.95], [-2.99, 10.15, 20.84], [-2.99, 3.82, 21.12], [-1.0, 7.81, 21.84], [-1.0, 1.49, 22.12], [-2.99, 6.45, 23.01], [-2.99, 11.2, 23.22], [-1.0, 9.39, 24.0], [-2.52, 4.01, 25.7], [-1.18, 6.27, 25.58], [-1.09, 0.67, 26.08], [-3.07, 7.44, 26.99], [-3.01, 1.7, 27.68], [-0.37, 10.16, 27.46], [-0.77, 3.16, 28.95], [-3.32, 2.44, 30.81], [-3.29, 5.79, 30.51], [-0.89, 9.55, 30.8], [-10.98, 2.22, 6.86], [-8.99, 0.53, 7.73], [-8.99, 5.28, 7.68], [-10.98, 10.08, 8.86], [-10.98, 4.04, 8.92], [-8.99, 7.88, 9.84], [-8.98, 1.49, 10.11], [-10.98, 6.42, 10.94], [-10.98, 11.21, 11.19], [-8.98, 9.39, 12.01], [-10.98, 3.57, 12.96], [-8.98, 5.38, 13.74], [-8.98, 0.63, 13.96], [-10.98, 7.3, 14.85], [-10.98, 2.0, 15.13], [-8.98, 9.64, 15.85], [-8.98, 4.33, 16.13], [-10.98, 11.0, 17.02], [-10.98, 6.26, 17.23], [-8.98, 8.07, 18.01], [-10.98, 2.25, 18.96], [-8.98, 0.44, 19.74], [-8.98, 5.18, 19.95], [-10.98, 10.15, 20.84], [-10.98, 3.82, 21.12], [-8.98, 7.81, 21.84], [-8.98, 1.49, 22.12], [-10.98, 6.45, 23.01], [-10.98, 11.2, 23.22], [-8.98, 9.39, 24.0], [-11.1, 3.66, 24.8], [-9.44, 5.71, 25.65], [-8.73, 0.6, 25.91], [-11.22, 6.56, 27.36], [-10.84, 2.34, 27.0], [-9.38, 9.88, 27.46], [-8.38, 3.83, 27.25], [-10.8, -0.0, 29.02], [-10.51, 5.17, 30.54], [-9.4, 8.6, 29.92], [-0.26, 8.68, 43.19], [-10.97, 6.24, 43.19], [-9.2, 8.61, 43.57], [-10.4, 10.94, 42.21], [-10.4, 8.05, 40.82], [-8.01, 9.19, 40.82], [-0.82, 9.78, 40.69], [-10.4, 10.95, 39.52], [-0.21, 8.62, 38.17], [-11.01, 6.29, 38.17], [-9.2, 8.62, 38.17], [-10.4, 10.96, 36.84], [-10.38, 8.04, 35.59], [-8.02, 9.2, 35.59], [-0.82, 9.79, 35.6], [-10.4, 10.96, 34.21], [-0.17, 8.63, 33.13], [-10.95, 6.29, 33.08], [-9.19, 8.63, 33.02], [-10.38, 10.56, 31.39], [-7.44, 11.0, 43.19], [-6.18, 8.57, 43.19], [-4.41, 10.94, 43.57], [-5.61, 1.64, 42.21], [-5.61, 10.38, 40.82], [-3.22, 11.52, 40.82], [-8.01, 0.48, 40.69], [-5.61, 1.64, 39.52], [-7.4, 10.95, 38.17], [-6.22, 8.62, 38.17], [-4.41, 10.95, 38.17], [-5.61, 1.65, 36.84], [-5.59, 10.39, 35.55], [-3.22, 11.52, 35.55], [-8.0, 0.49, 35.59], [-5.61, 1.67, 34.19], [-7.4, 10.96, 33.08], [-6.24, 8.66, 33.1], [-4.41, 10.95, 32.92], [-5.66, 1.43, 31.53], [-9.84, 4.02, 43.19], [-8.57, 1.59, 43.19], [-6.81, 3.96, 43.57], [-8.01, 6.29, 42.21], [-8.0, 3.39, 40.82], [-5.61, 4.54, 40.82], [-10.4, 5.13, 40.69], [-8.01, 6.29, 39.52], [-9.79, 3.97, 38.17], [-8.61, 1.64, 38.17], [-6.81, 3.97, 38.17], [-8.0, 6.28, 36.84], [-7.98, 3.4, 35.48], [-5.62, 4.54, 35.45], [-10.39, 5.12, 35.59], [-7.99, 6.28, 34.18], [-9.86, 3.94, 33.03], [-8.61, 1.63, 33.03], [-6.87, 4.0, 32.71], [-8.17, 6.58, 31.38], [-5.05, 6.35, 43.19], [-3.79, 3.91, 43.19], [-2.02, 6.29, 43.57], [-3.22, 8.62, 42.21], [-3.21, 5.72, 40.82], [-0.82, 6.87, 40.82], [-5.61, 7.46, 40.69], [-3.22, 8.62, 39.52], [-5.0, 6.3, 38.17], [-3.82, 3.96, 38.17], [-2.02, 6.29, 38.17], [-3.23, 8.61, 36.84], [-3.22, 5.73, 35.51], [-0.83, 6.86, 35.6], [-5.62, 7.44, 35.57], [-3.24, 8.61, 34.18], [-4.99, 6.33, 32.89], [-3.84, 4.0, 32.91], [-1.87, 6.32, 33.01], [-3.33, 8.67, 31.48], [-2.65, 1.69, 43.19], [-1.39, 10.9, 43.19], [-11.6, 1.63, 43.57], [-0.82, 3.96, 42.21], [-0.82, 1.07, 40.82], [-10.4, 2.21, 40.82], [-3.22, 2.8, 40.69], [-0.82, 3.97, 39.52], [-2.61, 1.64, 38.17], [-1.43, 10.95, 38.17], [-11.6, 1.64, 38.17], [-0.83, 3.96, 36.82], [-0.79, 1.07, 35.51], [-10.42, 2.2, 35.5], [-3.23, 2.82, 35.56], [-0.82, 3.9, 34.17], [-2.58, 1.62, 33.09], [-1.44, 10.89, 33.03], [-11.59, 1.58, 32.73], [-1.04, 3.97, 31.34]], "largest_force_eV_per_A": 0.053}, "notes_on_the_results": {"warnings": ["The joined cell has rearranged, moving an atom of Se in Sb₂Se₃ by 3.6 Å, and another search could end elsewhere.", "The crystals have begun to react or mix, and the values include that. These atoms have lost at least half of their shortest bonds to their own crystal, and are bonded to the other: 3 Se of Sb₂Se₃ (from Sb to Nb) and 1 Sb of Sb₂Se₃ (from Se to Nb)."]}, "run_times": ["structure search with the learned potential PET-MAD and D3 (220 atoms): 775 s on 16 vCPUs (AMD EPYC).", "r²SCAN+rVV10 potentials and edges of a bulk crystal in our DFT code (20 atoms): 27 s on 16 vCPUs (AMD EPYC).", "HSE06 band edges of a bulk crystal in our DFT code (20 atoms): 43 s on 16 vCPUs (AMD EPYC).", "r²SCAN+rVV10 relaxation of a slab in our DFT code, 5 runs (100 to 220 atoms): 221 to 2,625 s each on 16 vCPUs (Intel Xeon).", "r²SCAN+rVV10 single point of a slab in our DFT code, 2 runs (220 atoms): 983 to 1,165 s each on 60 vCPUs (Intel Xeon).", "r²SCAN+rVV10 single point of a slab in our DFT code, 3 runs (100 to 120 atoms): 300 to 515 s each on 16 vCPUs (Intel Xeon)."]}